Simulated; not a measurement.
{"material": "Fm-3m NbN(100) on F-43m HoNiSb(100)", "family": "metals on semiconductors and insulators", "design": {"substrate": "HoNiSb", "film": "NbN", "fit": 1}, "method": "One abrupt interface between two stoichiometric slabs in vacuum, at 0 K, with the film strained to the substrate. Indices are on the axes of each space group's standard setting. Each crystal was relaxed beforehand in r²SCAN+rVV10 in VASP. The learned potential PET-MAD ranked its faces and endings, and with D3 chose the arrangement, and but for magnetic metals and some other magnets set the film's thinning and inner displacements and each slab's far face, which DFT holds as they are. r²SCAN+rVV10 in our DFT code (PAW, 480 eV, dipole correction) relaxed up to 6 Å on each side of the interface, and the same atoms of each slab alone, for up to three pairs of endings. The values are those of the pair with the highest work of separation less the cost of its two cuts, which is the potential's less what the bare slabs gain in DFT. Band edges are those of the unstrained bulk crystals in HSE06, plus any spin–orbit shift from r²SCAN in VASP, lined up by the atoms' potentials in each slab's middle, and followed to the interface along any field there.", "check_against_measurements": {"summary": "The barriers were compared with published measurements on 249 pairs, whatever face was measured and with a pair's two barriers related by its measured gap, and were 0.45 eV off for electrons and 0.53 for holes (root mean square), with the largest misses on wide gaps. Their differences between two substrates under one metal beat predicting none, though for electrons only narrowly without the gaps of over 5 eV, but those between two metals on one substrate didn't: they were 0.44 eV off against 0.38, though 70% of those measured at 0.2 eV or more had the right sign. The works were compared with those of 62 pairs, mostly from liquid drops on ceramics or glass and then raised by 28% (the median by which the solid metals' calculated surface energies exceed their liquids' measured surface tensions), and were 0.76 J/m² too high on average, most of all on nitrides, SiC and diamond, and their differences were worse than predicting none (1.04 against 0.54 J/m²). The dipole is unchecked. Where two metals' barriers were calculated to differ by 0.65 eV or more, the measured difference was typically a third of that, so a ranking of metals is the calculation's, and may not hold in real contacts. The 25 electron barriers that were calculated at 0.6 eV or less, with 1.5 eV or more for holes, were 0.5 eV too low on average. About a fifth of the library was added after this comparison: most of its magnets, ordered alloys and semimetals, every crystal of over 24 atoms, and those with Pr, Nd or a noble gas. Eleven electron barriers with those metals, seven of them Cr's, were then 0.77 eV off, or 0.43 without Cr on BN, which was 2.2 eV too low. Three more were stopped unfinished.", "properties": {"electron barrier": {"bar": "missed, with an error in a change of substrate of 0.63 eV, against a bar of 0.40 and 1.31 for predicting no change", "least_change_taken_as_resolved": "0.65 eV"}, "hole barrier": {"bar": "missed, with an error in a change of substrate of 0.80 eV, against a bar of 0.40 and 1.71 for predicting no change", "least_change_taken_as_resolved": "0.8 eV"}}, "failed": {"a barrier's change between two metals on one substrate": "an error of 0.44 eV, against a bar of 0.40 and 0.38 for predicting no change", "work of separation": "an error in a change of 1.04 J/m², against a bar of 0.45 and 0.54 for predicting no change"}}, "known_limit": "Against measurements of liquid metals on crystals with a gap, this method's works of separation did worse than predicting no change. They are those of ideal, clean faces, and can be many times the measured ones, above all on diamond, SiC and nitrides. Where our DFT code holds a lanthanide's 4f shell in the core, it uses pslibrary's PAW files with an added f projector. That projector was set by agreement with VASP, so a repeat in VASP isn't wholly independent.", "warnings": ["The 4f electrons of Ho are held in the core, as for a trivalent atom, by pslibrary's PAW files with an added f projector that was set by agreement with VASP.", "Nothing tests how far the two crystals would react in time, or whether this interface could be grown. Other faces, endings or oxygen contents can give very different values."], "caution": "Some of these results are doubtful; see the notes after them.", "substrate": {"formula": "HoNiSb", "space_group": "F-43m", "lattice_lengths_A": [6.273, 6.273, 6.273], "face": "(100)", "cells_in_the_ending": 2, "outer_planes_before_relaxing": "Ni, Ho₂Sb₂ at 1.6 Å", "on_the_relaxed_bare_face": "each element's outermost atom lies at a depth of 0.0 Å for Ni, 1.1 Å for Sb and 1.1 Å for Ho", "hse06_gap_eV": 0.41, "r2scan_rvv10_gap_without_spin_orbit_coupling_eV": 0.39, "spin_orbit_coupling_included": true, "bare_ionisation_energy_eV": 3.85, "bare_electron_affinity_eV": 3.44}, "film": {"formula": "NbN", "space_group": "Fm-3m", "lattice_lengths_A": [4.404, 4.404, 4.404], "face": "(100)", "cells_in_the_ending": 1, "outer_planes_before_relaxing": "NbN, NbN at 2.2 Å", "on_the_relaxed_bare_face": "each element's outermost atom lies at a depth of 0.0 Å for N and 0.3 Å for Nb", "note": "The lattice lengths are the unstrained crystal's, and the bare levels the strained film's.", "bare_work_function_eV": 3.07}, "fit": "4 cells of NbN(100) on 2 of HoNiSb(100), with [01-1] along [001], in 39.3 Å² and 96 atoms; the film is strained by +0.7% and +0.7% in the plane and +0.0% along its normal", "values": {"electron_barrier_eV": 0.07, "hole_barrier_eV": 0.35, "work_of_separation_J_per_m2": 1.86, "shortest_distance_across_A": 1.84, "interface_dipole_eV": -0.44}, "standard_errors": {"electron_barrier_eV": 0.2, "hole_barrier_eV": 0.2, "interface_dipole_eV": 0.2}, "definitions": {"electron_barrier_eV": "The substrate's conduction edge less the Fermi level.", "hole_barrier_eV": "The Fermi level less the substrate's valence edge.", "work_of_separation_J_per_m2": "The energy to part the interface into two relaxed slabs, with the film still strained.", "shortest_distance_across_A": "The shortest distance between an atom of the substrate and one of the film.", "interface_dipole_eV": "How far joining raises the film's levels against the substrate's, from where a common vacuum level puts them.", "standard_errors": "Rough allowances for tied endings, a field in a slab, charge in r²SCAN's bands or a semimetal's gap on the k-mesh. They aren't statistical, and leave out the method's own error."}, "search": ["the learned potential PET-MAD, with D3's dispersion, relaxed 32 placings, and has a work of separation of 1.82 J/m² for this one", "HoNiSb(100) is made neutral by a partly filled outer plane, and ends, before relaxing and in 2 cells of its face, in Ni, Ho₂Sb₂ at 1.6 Å", "NbN ends, before relaxing and in one cell of its face, in NbN, NbN at 2.2 Å", "the potential has no spin, and was given Y in place of Ho"], "other_endings": [], "bonding": "shortest distance across 1.84 Å (N–Ni, the film's atom first); contacts within 1.17 times their covalent radii and 0.7 Å of both atoms' shortest: N–Ni 2.5 per nm² at 1.84 Å, Nb–Sb 5.1 per nm² at 3.21–3.23 Å, Nb–Ho 5.1 per nm² at 3.32–3.33 Å", "structure": {"cell_A": [[4.436, 4.436, 0.0], [-4.436, 4.436, 0.0], [0.0, 0.0, 51.2]], "symbols": "Ni Ho Sb Ho Sb Ni Ni Ho Sb Ho Sb Ni Ni Ho Sb Ho Sb Ni Ni Ho Sb Ho Sb Ni Ni Ho Sb Ho Sb Ni Ni Ho Sb Ho Sb Ni Ni Ho Sb Ho Sb Ni Ni Ho Sb Ho Sb Ni Nb N Nb N Nb N Nb N Nb N Nb N Nb N Nb N Nb N Nb N Nb N Nb N Nb N Nb N Nb N Nb N Nb N Nb N Nb N Nb N Nb N Nb N Nb N Nb N", "substrate_atoms": 48, "positions_from_the_learned_potential_A": [[0.0, 6.66, 6.88], [2.13, 2.22, 8.08], [-0.0, 4.45, 8.05], [-2.13, 2.22, 8.08], [-0.0, 8.86, 8.04], [-2.22, 4.44, 9.66], [2.22, 4.44, 9.66], [-0.0, 8.87, 11.23], [-2.21, 2.22, 11.23], [-0.0, 4.44, 11.23], [2.21, 2.22, 11.23], [-0.0, 6.65, 12.81], [0.0, 2.22, 12.81], [-2.22, 6.65, 14.38], [-0.0, 4.44, 14.38], [2.22, 6.65, 14.38], [0.0, 0.0, 14.38], [-2.22, 4.44, 15.94], [2.22, 4.44, 15.94], [-4.44, 4.44, 17.51], [2.22, 6.65, 17.51], [0.0, 4.44, 17.51], [-2.22, 6.65, 17.51], [-0.0, 6.65, 19.08], [0.0, 2.22, 19.08], [-2.22, 6.65, 20.65], [0.0, 4.44, 20.65], [-2.22, 2.22, 20.65], [-4.44, 4.44, 20.65], [-2.22, 4.44, 22.22], [2.22, 4.44, 22.22], [-4.44, 4.44, 23.78], [-2.22, 2.22, 23.78], [0.0, 4.44, 23.78], [-2.22, 6.65, 23.78], [0.0, 6.65, 25.35], [0.0, 2.22, 25.35], [2.21, 2.22, 26.92], [-0.0, 4.45, 26.94], [-2.21, 2.22, 26.92], [-0.0, 8.86, 26.94], [-2.22, 4.43, 28.51], [2.21, 4.43, 28.51], [-0.01, 8.7, 30.08], [-2.09, 2.22, 30.06], [0.0, 4.6, 30.09], [2.08, 2.21, 30.05], [0.01, 2.21, 31.59], [-2.27, 4.31, 44.05], [-0.05, 8.75, 44.32], [-0.06, 8.75, 42.12], [-2.27, 4.31, 41.95], [-2.28, 4.31, 39.79], [-0.06, 8.74, 39.79], [-4.33, 4.54, 37.64], [-2.1, 4.54, 37.65], [-2.39, 4.34, 35.45], [4.26, 4.41, 35.45], [-0.0, 8.77, 33.4], [-2.23, 4.43, 33.28], [-0.06, 6.53, 44.05], [-2.27, 6.53, 44.32], [-2.27, 6.53, 42.12], [-0.06, 6.53, 41.95], [-0.06, 6.53, 39.79], [-2.28, 6.53, 39.79], [2.04, 2.31, 37.61], [-0.19, 6.74, 37.57], [0.06, 6.62, 35.34], [-2.16, 6.57, 35.37], [2.28, 2.3, 33.22], [-0.04, 6.62, 33.04], [-0.06, 2.09, 44.05], [2.16, 6.53, 44.32], [2.16, 6.53, 42.12], [-0.06, 2.1, 41.95], [-0.06, 2.09, 39.79], [2.15, 6.53, 39.79], [2.03, 6.76, 37.62], [-0.2, 2.32, 37.66], [0.09, 2.17, 35.52], [-2.14, 2.14, 35.4], [2.07, 6.65, 33.26], [-0.02, 2.2, 33.42], [2.16, 4.31, 44.05], [-0.05, 4.31, 44.32], [-0.06, 4.31, 42.12], [2.16, 4.31, 41.95], [2.15, 4.31, 39.79], [-0.06, 4.31, 39.79], [0.11, 4.53, 37.67], [2.33, 4.54, 37.61], [2.06, 4.35, 35.39], [-0.18, 4.39, 35.47], [0.04, 4.49, 33.41], [2.22, 4.46, 33.17]], "relaxed_positions_A": [[0.0, 6.66, 6.88], [2.13, 2.22, 8.08], [-0.0, 4.45, 8.05], [-2.13, 2.22, 8.08], [-0.0, 8.86, 8.04], [-2.22, 4.44, 9.66], [2.22, 4.44, 9.66], [-0.0, 8.87, 11.23], [-2.21, 2.22, 11.23], [-0.0, 4.44, 11.23], [2.21, 2.22, 11.23], [0.0, 6.65, 12.81], [0.0, 2.22, 12.81], [-2.22, 6.65, 14.38], [0.0, 4.44, 14.38], [2.22, 6.65, 14.38], [0.0, 0.0, 14.38], [-2.22, 4.44, 15.94], [2.22, 4.44, 15.94], [-4.44, 4.44, 17.51], [2.22, 6.65, 17.51], [0.0, 4.44, 17.51], [-2.22, 6.65, 17.51], [0.0, 6.65, 19.08], [0.0, 2.22, 19.08], [-2.22, 6.65, 20.65], [0.0, 4.44, 20.65], [-2.22, 2.22, 20.65], [-4.44, 4.44, 20.65], [-2.22, 4.44, 22.22], [2.22, 4.44, 22.22], [-4.44, 4.44, 23.78], [-2.22, 2.22, 23.78], [0.0, 4.44, 23.78], [-2.22, 6.65, 23.78], [0.0, 6.65, 25.35], [0.0, 2.22, 25.35], [2.21, 2.22, 26.91], [0.0, 4.45, 26.92], [-2.21, 2.22, 26.92], [0.0, 8.86, 26.91], [-2.21, 4.43, 28.48], [2.22, 4.44, 28.48], [0.0, 8.7, 30.03], [-2.1, 2.22, 30.05], [0.01, 4.6, 30.05], [2.11, 2.21, 30.03], [0.04, 2.21, 31.55], [-2.26, 4.41, 44.03], [-0.04, 8.85, 44.3], [-0.04, 8.85, 42.11], [-2.26, 4.41, 41.93], [-2.27, 4.41, 39.78], [-0.05, 8.84, 39.78], [-4.33, 4.3, 37.64], [-2.12, 4.54, 37.66], [-2.34, 4.3, 35.5], [4.33, 4.47, 35.43], [-0.02, 8.75, 33.36], [-2.24, 4.39, 33.33], [-0.04, 6.63, 44.03], [-2.26, 6.63, 44.3], [-2.26, 6.63, 42.11], [-0.04, 6.63, 41.93], [-0.05, 6.62, 39.78], [-2.27, 6.62, 39.78], [2.08, 2.33, 37.61], [-0.11, 6.55, 37.55], [0.05, 6.66, 35.33], [-2.16, 6.52, 35.37], [2.27, 2.32, 33.23], [-0.07, 6.59, 33.0], [-0.04, 2.19, 44.03], [2.18, 6.63, 44.3], [2.18, 6.63, 42.11], [-0.04, 2.19, 41.93], [-0.05, 2.19, 39.78], [2.17, 6.62, 39.78], [2.08, 6.76, 37.59], [-0.14, 2.1, 37.63], [0.09, 2.26, 35.49], [-2.15, 2.1, 35.39], [2.05, 6.6, 33.26], [-0.04, 2.18, 33.38], [2.18, 4.41, 44.03], [-0.04, 4.41, 44.3], [-0.04, 4.41, 42.11], [2.18, 4.41, 41.93], [2.17, 4.41, 39.78], [-0.05, 4.41, 39.78], [0.13, 4.32, 37.66], [2.31, 4.51, 37.55], [2.12, 4.31, 35.31], [-0.12, 4.46, 35.45], [0.07, 4.44, 33.37], [2.24, 4.47, 33.06]], "largest_force_eV_per_A": 0.062}, "notes_on_the_results": {"warnings": ["Alone, the slab of HoNiSb has states deep in its gap, as a face that isn't fully reconstructed does. Its bare levels, the dipole and the work may therefore be far from a real surface's, and so may the line-up where the crystals hardly bond.", "The Fermi level has reached r²SCAN's own conduction band, whose carriers hold it back, so the barriers are less sure. The edges are read just behind the relaxed atoms."]}, "run_times": ["structure search with the learned potential PET-MAD and D3 (96 atoms): 185 s on 16 vCPUs (AMD EPYC).", "r²SCAN+rVV10 potentials and edges of a bulk crystal in our DFT code (3 atoms): 6 s on 16 vCPUs (AMD EPYC).", "HSE06 band edges of a bulk crystal in our DFT code (3 atoms): 23 s on 16 vCPUs (AMD EPYC).", "r²SCAN+rVV10 relaxation of a slab in our DFT code, 3 runs (48 to 96 atoms): 232 to 1,620 s each on 16 vCPUs (Intel Xeon).", "r²SCAN+rVV10 single point of a slab in our DFT code, 3 runs (48 to 96 atoms): 41 to 412 s each on 16 vCPUs (Intel Xeon)."]}